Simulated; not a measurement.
{"film": "amorphous In–Ga oxide (In:Ga = 1:5)", "defect": "an added N₂ molecule", "series": "N₂ molecules in amorphous In–Ga oxide (In:Ga = 1:5), from site to site", "method": "Plane-wave PAW DFT in our DFT code, at the one k-point (¼, ¼, ¼) and at the film's own fixed lattice. r²SCAN found the structures, with the middle of a smooth cutoff at 330 eV in the searches and then at 540 eV. HSE06, DD-PBE0 and HISS are single points at those structures, at 510 eV. DD-PBE0 has 1/ε∞ = 0.298 of exact exchange, by the film's calculated ε∞, and HISS is a double range-separated hybrid. An even number of electrons was relaxed without spin, and then tested for a lower magnetic state in r²SCAN, but not in the hybrids. \"HSE06, relaxed\" is no single point, but has each structure converged again in HSE06. At each charge DFT relaxed starting structures about the site. Where a first round of those gave a form of the wanted sort, with an even number of electrons, a learned potential proposed more. The lowest form of that sort was taken, which needn't be the lowest in the cell. Where hops were searched, it then settled, step by step, into any lower minimum that it reaches with its charge kept, either over less than 0.2 eV or, if that minimum is no hop away, by a way no higher than its lowest hop. The film wasn't annealed about it. Only whole, neutral N₂ was searched. The first starts lay within about 3.5 Å of the chosen O, and were followed wherever they relaxed to. No dispersion correction was added, which would lower a molecule's energy in the film. Its turning and rattling are treated as harmonic vibrations, which is crude in a wide void. A formation energy counts from the free molecule at rest. The edges are from a 2×2×2 mesh through Γ. Electrons that spread over more than a quarter of the atoms are the band's, and give no value. Atoms' charges and spins, lengths and harmonic wavenumbers are r²SCAN's, the last with all but the defect's own atoms held. A free energy adds the ideal gases, those atoms' modes and an O₂'s spin states, less the chosen O's three modes for each O of the film that those atoms include or replace, and no other change in the film's vibrations or edges. To see whether the glass itself had relaxed, each of r²SCAN's forms was undone and relaxed, which can miss a gain. A form one hop away wasn't, and may include one. It's the end of a hop that was recorded, and others may end lower. In, Ga and Zn count as bonded to O, F or N within 2.65, 2.35 and 2.5 Å, and to Cl within 0.35 more. Two anions are bonded within 2.1 Å, or 2.3 with Cl. A metal's count of O leaves out an added O₂. Its bond to O is broken or made if it passes that length by 0.15 Å on both sides. Coordinates are in Å from the middle of the defect's anions, or from the O that has most of a lone hole, as are a form's distances to the chosen site and to other forms. The film's change leaves out any atom that is added or taken out, with its bonds.", "film's_making": "The film is modelled by 8 cubic, periodic and stoichiometric cells of 180 atoms, with no surface and no hydrogen of their own. A learned potential cooled each from a melt, at 10 K/ps from 1,900 to 700 K, at no pressure. r²SCAN relaxed the cells to zero pressure, though a cube keeps a shear stress of about 1 GPa, and aged them: it put a vacancy (neutral, and +2) or a proton at each O, or a hydride beside each metal atom, relaxed, undid that and relaxed again, and kept any form that was over 0.04 eV lower with no O–O or metal–metal bond. A wider search can still find lower ones. A sputtered or ALD film isn't made so, and its structure may differ.", "known_errors": "At 30 sites of ten such defects in three compositions, r²SCAN's search was repeated with up to twice the starts and other random shakes. Of their 55 forms, 51 kept their energy within 0.05 eV. The other four differed by 0.3 to 0.5 eV (20 to 35% of r²SCAN's mean gap), two each way, so a search can miss a lower form. In cells four times as large, relaxed again in r²SCAN at the lower cutoff and with no new search, 55 formation energies moved by 0.13 eV, and 39 levels by 0.12 (root mean squares; both about 9% of that gap). Those of charged added O, of two holes and of two trapped electrons moved by up to 0.5. At the same structures, 16 r²SCAN levels differed in VASP by 0.04 eV, and 47 formation energies by 0.08 (root mean squares; 3 and 6% of that gap).", "lab_check": "No energy or level of this defect in an amorphous film was compared with a measurement, so those and their trends with composition are unchecked.", "cell": {"atoms": "In12 Ga60 O108", "side_Å": 13.06, "film's_density_g/cm³": 5.5}, "site": "cell 4, site 177, an O that was chosen beside its cell's widest void", "cell's_gap_eV": {"r²SCAN": 2.01, "HSE06": 3.14, "DD-PBE0": 4.34, "HISS": 4.18, "HSE06, relaxed": 3.17}, "charges": [{"charge": "0", "starting_structures": "27", "it_is": "an N₂ molecule", "bonds": ["N–N at 1.096 Å"], "its_anions": [{"atom": "N", "its_metals_(and_how_many_O_each_has)": "none", "Bader_charge_e": -0.06}, {"atom": "N", "its_metals_(and_how_many_O_each_has)": "none", "Bader_charge_e": -0.01}], "from_the_chosen_site_Å": 2.48, "film's_change": {"furthest_move": "O by 0.85 Å", "move_over_0.5_Å": "4 O", "bonds_broken": "1 Ga–O"}, "atoms_within_3.5_Å_xyz": "N 0.05 0.44 0.32; N -0.05 -0.44 -0.32; O 2.67 -1.19 -0.19; O -2.08 -0.15 -2.08; O -0.78 2.70 -0.92; Ga 2.78 0.42 0.92; O 1.85 -0.65 2.24; Ga -1.52 1.56 -2.20; O -3.02 -0.52 0.85; In 1.52 -2.58 1.08; O -1.14 -0.36 3.00; O -0.54 -2.74 1.63; Ga -2.00 -1.68 1.95; O 2.97 1.41 -0.69; O -0.03 1.25 -3.21; O 1.91 -0.86 -2.76", "its_own_atoms'_wavenumbers_cm⁻¹": [2374, 248, 214, 124, 115, 79], "formation_energy_eV": {"r²SCAN": 0.45, "HSE06": 0.84, "DD-PBE0": 0.8, "HISS": 0.73, "HSE06, relaxed": 0.83}, "to_add_for_a_free_energy_eV": {"against": "1 bar of N₂"}}], "note_on_the_runs": "A run of rough relaxations has up to four, with the time of all and the steps of the longest.", "run_times": ["rough r²SCAN relaxations of a search, in our DFT code, 8 runs (180 to 182 atoms): 119 to 1,393 s each on 4 vCPUs (AMD EPYC).", "relaxations with a learned potential, and not DFT (182 atoms): 10 s on one shared H100.", "r²SCAN relaxation and single point, in our DFT code, 2 runs (180 to 182 atoms): 202 to 220 s each on 8 vCPUs (AMD EPYC).", "single points in HSE06, DD-PBE0, HISS, with the search for lower states, in our DFT code (182 atoms): 53 s on one H100.", "HSE06 relaxation and single point, in our DFT code (182 atoms): 49 s on one H100.", "r²SCAN force constants by finite differences, in our DFT code, 2 runs (180 to 182 atoms): 201 to 821 s each on 8 vCPUs (AMD EPYC, Intel Xeon).", "the molecule N₂ in each method, with its modes, in our DFT code (2 atoms): 297 s on 8 vCPUs (AMD EPYC).", "rough r²SCAN relaxations of a search, in our DFT code (180 atoms): 13 s on one H200.", "r²SCAN relaxation and single point, in our DFT code (180 atoms): 11 s on one H200.", "single points in HSE06, DD-PBE0, HISS, with the search for lower states, in our DFT code (180 atoms): 37 s on one H200.", "HSE06 relaxation and single point, in our DFT code (180 atoms): 20 s on one H200.", "single points in r²SCAN, HSE06, DD-PBE0, HISS, with the search for lower states, in our DFT code (180 atoms): 137 s on one H200.", "single points in HSE06, with the search for lower states, in our DFT code (180 atoms): 36 s on one H200."]}